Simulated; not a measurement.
{"series": "Core-level shifts of Na in zinc-blende ZnS", "what_changes": "its site, its partner and the charge", "about": "These values are gathered from the members' own records, and the series may have further members that aren't given here. A pair of members is compared in the methods that have both. The methods disagree on it if two put it in opposite orders, each by more than any stated margin, and it's otherwise too close to tell if one is within that margin. Signs are counted likewise. A percentage is null where the mean size is within the margin. Agreement between methods doesn't show that they're right.", "quantities": [{"quantity": "its Na 1s shift, against the line of Na_Zn(-1) in the same crystal, in eV", "methods_and_checks": ["Each is a ΔSCF shift in VASP, with a whole core hole, on r²SCAN's structure in a cell of 216 sites, and is positive for a higher binding energy. A small v is a vacancy. This method missed its lab check: r²SCAN's shifts of hosts' atoms were a mean 56% off those measured for the same bonds at surfaces, at interfaces and in films, mostly too large at charged defects and too small at neutral ones, and its shifts of guests were 89% off. That of Si–H in silicon had the wrong sign, and no metal's line was checked."], "members": [{"member": "Al_Zn–Na_Zn(0)", "note": "The Na has 4 S at 2.54 to 2.58 Å.", "r²SCAN": 0.47, "HSE06": 0.48, "PBEsol": 0.45}, {"member": "Cl_S–Na_Zn(0)", "note": "The Na has 1 Cl at 2.55 Å and 3 S at 2.56 Å.", "r²SCAN": 0.93, "HSE06": 0.96, "PBEsol": 0.88}, {"member": "Na_Zn–H_i(0)", "note": "The Na has 6 S at 2.53 to 3.13 Å and 3 Zn at 2.84 Å.", "r²SCAN": 1.11, "HSE06": 1.1, "PBEsol": 0.98}, {"member": "Na_Zn–Na_Zn(0), its first Na", "note": "The Na has 4 S at 2.60 to 2.73 Å.", "r²SCAN": 1.42, "HSE06": 1.46, "PBEsol": 1.34}, {"member": "Na_Zn–Na_Zn(0), its second Na", "note": "The Na has 6 S at 2.59 to 3.24 Å and 3 Zn at 2.90 to 3.00 Å.", "r²SCAN": 1.57, "HSE06": 1.58, "PBEsol": 1.4}, {"member": "Na_Zn–v_S(+1)", "note": "The Na has 3 S at 2.63 Å.", "r²SCAN": 2.48, "HSE06": 2.56, "PBEsol": 2.36}, {"member": "Na_Zn–v_S(-1)", "note": "The Na has 3 S at 2.63 Å and 3 Zn at 3.15 to 3.16 Å.", "r²SCAN": 0.84, "HSE06": 0.83, "PBEsol": 0.77}, {"member": "Na_Zn–v_Zn(-1)", "note": "The Na has 5 S at 2.61 to 2.89 Å and 2 Zn at 2.97 Å.", "r²SCAN": 0.89, "HSE06": 0.88, "PBEsol": 0.8}], "agreement": {"margin": 0.1, "all methods": {"on_each_member's_sign": {"agree": 8, "disagree": 0}, "on_each_pair's_order": {"agree": 23, "disagree": 0, "too_close_to_tell": 5}}, "HSE06 against r²SCAN": {"on_each_member's_sign": {"agree": 8, "disagree": 0}, "on_each_pair's_order": {"agree": 25, "disagree": 0, "too_close_to_tell": 3}, "mean_difference": 0.0175, "mean_absolute_difference_as_percent_of_the_mean_size": 2.1, "mean_absolute_difference_in_changes_between_members_as_percent_of_their_mean_size": 5.1}, "PBEsol against r²SCAN": {"on_each_member's_sign": {"agree": 8, "disagree": 0}, "on_each_pair's_order": {"agree": 23, "disagree": 0, "too_close_to_tell": 5}, "mean_difference": -0.0913, "mean_absolute_difference_as_percent_of_the_mean_size": 7.5, "mean_absolute_difference_in_changes_between_members_as_percent_of_their_mean_size": 8.3}}}]}